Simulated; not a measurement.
{"material": "P2₁/m TiS₃(001) on P6₃/mmc WS₂(0001)", "family": "junctions of semiconductors and insulators", "design": {"substrate": "WS2", "film": "TiS3", "fit": 1}, "method": "One abrupt interface between two stoichiometric slabs in vacuum, at 0 K, with the film strained to the substrate. Indices are on the axes of each space group's standard setting. Each crystal was relaxed beforehand in r²SCAN+rVV10 in VASP. The learned potential PET-MAD ranked its faces and endings, and with D3 chose the arrangement, and but for magnetic metals and some other magnets set the film's thinning and inner displacements and each slab's far face, which DFT holds as they are. r²SCAN+rVV10 in our DFT code (PAW, 480 eV, dipole correction) relaxed up to 6 Å on each side of the interface, and the same atoms of each slab alone, for up to three pairs of endings. The values are those of the pair with the highest work of separation less the cost of its two cuts, which is the potential's less what the bare slabs gain in DFT. Band edges are those of the unstrained bulk crystals in HSE06, plus any spin–orbit shift from r²SCAN in VASP, lined up by the atoms' potentials in each slab's middle, and followed to the interface along any field there.", "check_against_measurements": {"summary": "The valence offsets were compared with published measurements on 103 pairs, whatever face was measured, and the conduction offsets on 40, many of them derived from measured gaps. They were 0.91 and 0.93 eV off (root mean square). Half of the valence offsets were within 0.38 eV, but 19 missed by over 1 eV, and the worst by 3.9 eV. Sorted afterwards, those with a face that is said to be made neutral by a partly filled plane, or with a warning of a field, did no better than predicting no change, and those with a gap of over 6 eV were about 1.2 eV off. The work and the dipole are unchecked. About a fifth of the library was added after this comparison: most of its magnets, ordered alloys and semimetals, every crystal of over 24 atoms, and those with Pr, Nd or a noble gas.", "properties": {"valence offset": {"bar": "missed, with a mean error in a change of 0.92 eV, against a bar of 0.35 and 1.76 for predicting no change", "least_change_taken_as_resolved": "0.95 eV"}, "conduction offset": {"bar": "missed, with a mean error in a change of 0.70 eV, against a bar of 0.35 and 1.42 for predicting no change", "least_change_taken_as_resolved": "0.95 eV"}}}, "warnings": ["Nothing tests how far the two crystals would react in time, or whether this interface could be grown. Other faces, endings or oxygen contents can give very different values."], "substrate": {"formula": "WS2", "space_group": "P6_3/mmc", "lattice_lengths_A": [3.167, 3.167, 12.419], "face": "(0001)", "cells_in_the_ending": 1, "outer_planes_before_relaxing": "S, W at 1.6 Å", "on_the_relaxed_bare_face": "each element's outermost atom lies at a depth of 0.0 Å for S and 1.6 Å for W", "hse06_gap_eV": 1.5, "r2scan_rvv10_gap_without_spin_orbit_coupling_eV": 1.11, "spin_orbit_coupling_included": true, "bare_ionisation_energy_eV": 5.46, "bare_electron_affinity_eV": 3.95}, "film": {"formula": "TiS3", "space_group": "P2_1/m", "lattice_lengths_A": [4.988, 3.403, 8.81], "face": "(001)", "cells_in_the_ending": 1, "outer_planes_before_relaxing": "S₂, Ti at 1.5 Å, S at 2.4 Å", "on_the_relaxed_bare_face": "each element's outermost atom lies at a depth of 0.0 Å for S and 1.5 Å for Ti", "note": "The lattice lengths are the unstrained crystal's, and the bare levels the strained film's.", "hse06_gap_eV": 1.09, "r2scan_rvv10_gap_without_spin_orbit_coupling_eV": 0.49, "spin_orbit_coupling_included": false, "bare_ionisation_energy_eV": 5.83, "bare_electron_affinity_eV": 4.75}, "fit": "5 cells of TiS₃(001) on 10 of WS₂(0001), with [1-20] along [5-4-10], in 86.9 Å² and 240 atoms; the film is strained by +4.2% and −1.7% in the plane and +0.0% along its normal", "values": {"valence_offset_eV": -0.37, "conduction_offset_eV": -0.79, "work_of_separation_J_per_m2": 0.31, "shortest_distance_across_A": 3.4, "interface_dipole_eV": 0.0, "alignment": "staggered (type II), with the lower conduction edge in TiS₃ and the higher valence edge in WS₂"}, "standard_errors": {}, "definitions": {"valence_offset_eV": "The film's valence edge less the substrate's.", "conduction_offset_eV": "The film's conduction edge less the substrate's.", "work_of_separation_J_per_m2": "The energy to part the interface into two relaxed slabs, with the film still strained.", "shortest_distance_across_A": "The shortest distance between an atom of the substrate and one of the film.", "interface_dipole_eV": "How far joining raises the film's levels against the substrate's, from where a common vacuum level puts them."}, "search": ["the learned potential PET-MAD, with D3's dispersion, relaxed 32 placings, and has a work of separation of 0.36 J/m² for this one", "WS₂ ends, before relaxing and in one cell of its face, in S, W at 1.6 Å", "TiS₃ ends, before relaxing and in one cell of its face, in S₂, Ti at 1.5 Å, S at 2.4 Å"], "other_endings": [], "bonding": "shortest distance across 3.40 Å (S–S, the film's atom first); contacts within 1.17 times their covalent radii and 0.7 Å of both atoms' shortest: none", "structure": {"cell_A": [[-1.584, 8.229, 0.0], [-9.502, -5.486, 0.0], [0.0, 0.0, 61.44]], "symbols": "S W S S W S S W S S W S S W S S W S S W S S W S S W S S W S S W S S W S S W S S W S S W S S W S S W S S W S S W S S W S S W S S W S S W S S W S S W S S W S S W S S W S S W S S W S S W S S W S S W S S W S S W S S W S S W S S W S S W S S W S S S Ti S S Ti S S S S Ti S S Ti S S S S Ti S S Ti S S S S Ti S S Ti S S S S Ti S S Ti S S S S Ti S S Ti S S S S Ti S S Ti S S S S Ti S S Ti S S S S Ti S S Ti S S S S Ti S S Ti S S S S Ti S S Ti S S S S Ti S S Ti S S S S Ti S S Ti S S S S Ti S S Ti S S S S Ti S S Ti S S", "substrate_atoms": 120, "positions_from_the_learned_potential_A": [[-6.33, -1.83, 6.68], [-7.92, -0.92, 8.24], [-6.33, -1.83, 9.81], [-7.92, -0.91, 12.86], [-6.33, -1.83, 14.42], [-7.92, -0.91, 15.98], [-6.33, -1.83, 19.07], [-7.92, -0.91, 20.63], [-6.33, -1.83, 22.19], [-7.92, -0.91, 25.24], [-6.33, -1.83, 26.8], [-7.91, -0.91, 28.37], [-7.92, 0.91, 6.68], [-9.5, 1.83, 8.24], [-7.92, 0.91, 9.81], [-9.5, 1.83, 12.86], [-7.92, 0.91, 14.42], [-9.5, 1.83, 15.98], [-7.92, 0.91, 19.07], [-9.5, 1.83, 20.63], [-7.92, 0.91, 22.19], [-9.51, 1.83, 25.25], [-7.92, 0.91, 26.8], [-9.49, 1.83, 28.38], [-4.75, 6.4, 6.68], [-4.75, -0.92, 8.24], [-4.75, 6.4, 9.81], [-4.75, -0.91, 12.86], [-3.17, -1.83, 14.42], [-4.75, -0.91, 15.98], [-3.17, -1.83, 19.07], [-4.75, -0.91, 20.63], [-3.17, -1.83, 22.19], [-4.75, -0.91, 25.23], [-3.17, -1.82, 26.8], [-4.75, -0.9, 28.36], [-4.75, 0.91, 6.68], [-6.34, 1.83, 8.24], [-4.75, 0.91, 9.81], [-6.33, 1.83, 12.86], [-4.75, 0.91, 14.42], [-6.33, 1.83, 15.98], [-4.75, 0.91, 19.07], [-6.33, 1.83, 20.63], [-4.75, 0.91, 22.19], [-6.34, 1.83, 25.23], [-4.75, 0.92, 26.8], [-6.34, 1.84, 28.36], [-6.33, 3.66, 6.68], [-7.92, 4.57, 8.24], [-6.33, 3.66, 9.81], [-7.92, 4.57, 12.86], [-6.33, 3.66, 14.42], [-7.92, 4.57, 15.98], [-6.33, 3.66, 19.07], [-7.92, 4.57, 20.63], [-6.33, 3.66, 22.19], [-6.34, -3.66, 25.24], [-6.34, 3.66, 26.79], [-7.91, 4.57, 28.36], [-1.58, 0.91, 6.68], [-3.17, 1.83, 8.24], [-1.58, 0.91, 9.81], [-3.17, 1.83, 12.86], [-1.58, 0.91, 14.42], [-3.17, 1.83, 15.98], [-1.58, 0.91, 19.07], [-3.17, 1.83, 20.63], [-1.58, 0.91, 22.19], [-3.16, 1.84, 25.24], [-1.59, 0.92, 26.82], [-3.18, 1.84, 28.37], [-3.17, 3.66, 6.68], [-4.75, 4.57, 8.24], [-3.17, 3.66, 9.81], [-4.75, 4.57, 12.86], [-3.17, 3.66, 14.42], [-4.75, 4.57, 15.98], [-3.17, 3.66, 19.07], [-4.75, 4.57, 20.63], [-3.17, 3.66, 22.19], [-4.75, 4.58, 25.24], [-3.17, 3.67, 26.81], [-4.76, 4.58, 28.36], [-9.5, 3.66, 6.68], [-9.5, -3.66, 8.24], [-9.5, 3.66, 9.81], [-9.5, -3.66, 12.86], [-7.92, -4.57, 14.42], [-9.5, -3.66, 15.98], [-7.92, -4.57, 19.07], [-9.5, -3.66, 20.63], [-7.92, -4.57, 22.19], [-9.51, -3.65, 25.25], [-7.92, -4.57, 26.81], [-9.5, -3.66, 28.38], [-9.5, -1.83, 6.68], [-1.58, 4.57, 8.24], [-9.5, -1.83, 9.81], [-1.58, 4.57, 12.86], [-9.5, -1.83, 14.42], [-1.58, 4.57, 15.98], [-9.5, -1.83, 19.07], [-1.58, 4.57, 20.63], [-9.5, -1.83, 22.19], [-1.58, 4.58, 25.25], [-9.5, -1.83, 26.82], [-1.59, 4.58, 28.39], [-1.58, 6.4, 6.68], [-3.17, 7.31, 8.24], [-1.58, 6.4, 9.81], [-3.17, 7.31, 12.86], [-1.58, 6.4, 14.42], [-3.17, 7.31, 15.98], [-1.58, 6.4, 19.07], [-3.17, 7.31, 20.63], [-1.58, 6.4, 22.19], [-1.58, -0.91, 25.25], [-1.58, 6.4, 26.82], [-1.59, -0.91, 28.38], [-0.33, 1.14, 54.75], [-7.68, -2.06, 54.76], [-5.75, -2.38, 53.24], [-7.49, -4.3, 52.39], [-7.01, -1.29, 51.48], [-8.76, -3.21, 50.63], [-6.82, -3.52, 49.13], [-9.73, 3.15, 49.1], [-7.15, -1.37, 46.04], [-8.46, -2.94, 46.03], [-6.54, -3.25, 44.52], [-9.87, 3.05, 43.66], [-7.81, -2.16, 42.75], [-9.55, -4.08, 41.89], [-9.2, 3.83, 40.39], [-5.46, -2.11, 40.36], [-7.94, -2.25, 37.3], [-9.26, -3.81, 37.29], [-7.33, -4.13, 35.78], [-5.59, -2.21, 34.94], [-8.6, -3.03, 34.02], [-6.86, -1.11, 33.18], [-9.99, 2.98, 31.67], [-6.27, -2.97, 31.68], [-5.4, 5.53, 54.75], [-1.66, -0.41, 54.76], [-10.81, 2.01, 53.24], [-3.05, 5.57, 52.39], [-0.99, 0.36, 51.48], [-2.74, -1.56, 50.63], [-2.39, 6.35, 49.13], [-3.71, 4.8, 49.1], [-1.13, 0.27, 46.04], [-2.45, -1.29, 46.03], [-2.1, 6.62, 44.52], [-3.85, 4.7, 43.66], [-1.79, -0.51, 42.75], [-5.12, 5.79, 41.89], [-3.18, 5.48, 40.39], [-10.52, 2.28, 40.36], [-1.93, -0.6, 37.3], [-4.82, 6.06, 37.29], [-2.9, 5.75, 35.78], [-10.66, 2.18, 34.93], [-2.58, -1.39, 34.02], [-0.84, 0.53, 33.17], [-3.96, 4.61, 31.7], [-1.8, 6.9, 31.65], [-8.88, 1.69, 54.75], [-6.73, 3.98, 54.76], [-4.8, 3.65, 53.24], [-6.54, 1.73, 52.39], [-6.06, 4.75, 51.48], [-7.81, 2.83, 50.63], [-5.87, 2.51, 49.13], [-7.2, 0.96, 49.1], [-6.2, 4.66, 46.04], [-7.51, 3.1, 46.03], [-5.59, 2.78, 44.52], [-7.33, 0.86, 43.66], [-6.86, 3.88, 42.75], [-8.6, 1.95, 41.89], [-6.67, 1.64, 40.39], [-4.51, 3.92, 40.36], [-6.99, 3.79, 37.3], [-8.31, 2.22, 37.29], [-6.38, 1.91, 35.78], [-4.64, 3.82, 34.94], [-7.64, 3.0, 34.02], [-5.91, 4.91, 33.18], [-7.47, 0.75, 31.64], [-5.29, 3.07, 31.63], [-2.86, 3.33, 54.75], [-10.21, 0.14, 54.76], [-8.28, -0.19, 53.24], [-10.02, -2.11, 52.39], [-9.55, 0.91, 51.48], [-1.79, 4.47, 50.63], [-9.36, -1.33, 49.13], [-1.18, 2.6, 49.1], [-9.68, 0.82, 46.04], [-1.5, 4.74, 46.03], [-9.07, -1.06, 44.52], [-1.31, 2.5, 43.66], [-10.34, 0.04, 42.75], [-2.58, 3.6, 41.89], [-0.65, 3.28, 40.39], [-7.99, 0.08, 40.36], [-10.48, -0.05, 37.3], [-2.29, 3.87, 37.29], [-9.86, -1.93, 35.78], [-8.12, -0.01, 34.94], [-1.63, 4.65, 34.02], [-9.39, 1.09, 33.17], [-1.47, 2.4, 31.65], [-8.81, -0.79, 31.69], [-6.35, -0.51, 54.75], [-4.19, 1.78, 54.76], [-2.26, 1.46, 53.24], [-4.0, -0.46, 52.39], [-3.53, 2.55, 51.48], [-5.27, 0.63, 50.63], [-3.34, 0.32, 49.13], [-4.66, -1.24, 49.1], [-3.67, 2.47, 46.04], [-4.98, 0.9, 46.03], [-3.05, 0.59, 44.52], [-4.8, -1.34, 43.66], [-4.32, 1.68, 42.75], [-6.07, -0.24, 41.89], [-4.13, -0.56, 40.39], [-1.97, 1.73, 40.36], [-4.46, 1.59, 37.3], [-5.77, 0.03, 37.29], [-3.85, -0.29, 35.78], [-2.1, 1.63, 34.93], [-5.11, 0.81, 34.02], [-3.38, 2.72, 33.17], [-4.92, -1.45, 31.69], [-2.77, 0.83, 31.67]], "relaxed_positions_A": [[-6.33, -1.83, 6.68], [-7.92, -0.92, 8.24], [-6.33, -1.83, 9.81], [-7.92, -0.91, 12.86], [-6.33, -1.83, 14.42], [-7.92, -0.91, 15.98], [-6.33, -1.83, 19.07], [-7.92, -0.91, 20.63], [-6.33, -1.83, 22.19], [-7.93, -0.92, 25.26], [-6.33, -1.83, 26.81], [-7.91, -0.91, 28.38], [-7.92, 0.91, 6.68], [-9.5, 1.83, 8.24], [-7.92, 0.91, 9.81], [-9.5, 1.83, 12.86], [-7.92, 0.91, 14.42], [-9.5, 1.83, 15.98], [-7.92, 0.91, 19.07], [-9.5, 1.83, 20.63], [-7.92, 0.91, 22.19], [-9.51, 1.83, 25.26], [-7.92, 0.92, 26.82], [-9.49, 1.83, 28.39], [-4.75, 6.4, 6.68], [-4.75, -0.92, 8.24], [-4.75, 6.4, 9.81], [-4.75, -0.91, 12.86], [-3.17, -1.83, 14.42], [-4.75, -0.91, 15.98], [-3.17, -1.83, 19.07], [-4.75, -0.91, 20.63], [-3.17, -1.83, 22.19], [-4.75, -0.91, 25.25], [-3.17, -1.82, 26.81], [-4.75, -0.91, 28.37], [-4.75, 0.91, 6.68], [-6.34, 1.83, 8.24], [-4.75, 0.91, 9.81], [-6.33, 1.83, 12.86], [-4.75, 0.91, 14.42], [-6.33, 1.83, 15.98], [-4.75, 0.91, 19.07], [-6.33, 1.83, 20.63], [-4.75, 0.91, 22.19], [-6.34, 1.83, 25.25], [-4.75, 0.92, 26.81], [-6.33, 1.83, 28.37], [-6.33, 3.66, 6.68], [-7.92, 4.57, 8.24], [-6.33, 3.66, 9.81], [-7.92, 4.57, 12.86], [-6.33, 3.66, 14.42], [-7.92, 4.57, 15.98], [-6.33, 3.66, 19.07], [-7.92, 4.57, 20.63], [-6.33, 3.66, 22.19], [-6.34, -3.66, 25.25], [-6.34, 3.66, 26.8], [-7.91, 4.57, 28.37], [-1.58, 0.91, 6.68], [-3.17, 1.83, 8.24], [-1.58, 0.91, 9.81], [-3.17, 1.83, 12.86], [-1.58, 0.91, 14.42], [-3.17, 1.83, 15.98], [-1.58, 0.91, 19.07], [-3.17, 1.83, 20.63], [-1.58, 0.91, 22.19], [-3.16, 1.84, 25.26], [-1.58, 0.92, 26.83], [-3.18, 1.84, 28.38], [-3.17, 3.66, 6.68], [-4.75, 4.57, 8.24], [-3.17, 3.66, 9.81], [-4.75, 4.57, 12.86], [-3.17, 3.66, 14.42], [-4.75, 4.57, 15.98], [-3.17, 3.66, 19.07], [-4.75, 4.57, 20.63], [-3.17, 3.66, 22.19], [-4.75, 4.58, 25.25], [-3.17, 3.67, 26.82], [-4.76, 4.58, 28.37], [-9.5, 3.66, 6.68], [-9.5, -3.66, 8.24], [-9.5, 3.66, 9.81], [-9.5, -3.66, 12.86], [-7.92, -4.57, 14.42], [-9.5, -3.66, 15.98], [-7.92, -4.57, 19.07], [-9.5, -3.66, 20.63], [-7.92, -4.57, 22.19], [-9.51, -3.65, 25.27], [-7.92, -4.57, 26.82], [-9.5, -3.66, 28.39], [-9.5, -1.83, 6.68], [-1.58, 4.57, 8.24], [-9.5, -1.83, 9.81], [-1.58, 4.57, 12.86], [-9.5, -1.83, 14.42], [-1.58, 4.57, 15.98], [-9.5, -1.83, 19.07], [-1.58, 4.57, 20.63], [-9.5, -1.83, 22.19], [-1.58, 4.58, 25.27], [-9.5, -1.83, 26.83], [-1.59, 4.58, 28.4], [-1.58, 6.4, 6.68], [-3.17, 7.31, 8.24], [-1.58, 6.4, 9.81], [-3.17, 7.31, 12.86], [-1.58, 6.4, 14.42], [-3.17, 7.31, 15.98], [-1.58, 6.4, 19.07], [-3.17, 7.31, 20.63], [-1.58, 6.4, 22.19], [-1.58, -0.91, 25.26], [-1.59, 6.4, 26.83], [-1.59, -0.91, 28.39], [-0.33, 1.14, 54.78], [-7.68, -2.06, 54.78], [-5.75, -2.38, 53.27], [-7.49, -4.3, 52.41], [-7.01, -1.29, 51.51], [-8.76, -3.21, 50.65], [-6.82, -3.52, 49.15], [-9.73, 3.15, 49.13], [-7.15, -1.37, 46.07], [-8.47, -2.94, 46.05], [-6.54, -3.25, 44.55], [-9.87, 3.05, 43.69], [-7.81, -2.16, 42.78], [-9.55, -4.08, 41.92], [-9.2, 3.83, 40.42], [-5.46, -2.11, 40.39], [-7.95, -2.25, 37.33], [-9.26, -3.81, 37.31], [-7.33, -4.13, 35.81], [-5.59, -2.21, 34.97], [-8.6, -3.03, 34.04], [-6.86, -1.11, 33.2], [-9.99, 2.97, 31.69], [-6.27, -2.97, 31.7], [-5.4, 5.53, 54.78], [-1.66, -0.41, 54.78], [-10.82, 2.01, 53.27], [-3.05, 5.57, 52.41], [-0.99, 0.36, 51.51], [-2.74, -1.56, 50.65], [-2.39, 6.35, 49.15], [-3.71, 4.8, 49.13], [-1.13, 0.27, 46.07], [-2.45, -1.29, 46.05], [-2.1, 6.62, 44.55], [-3.85, 4.7, 43.69], [-1.79, -0.51, 42.78], [-5.12, 5.79, 41.92], [-3.18, 5.48, 40.42], [-10.52, 2.28, 40.39], [-1.93, -0.6, 37.33], [-4.83, 6.06, 37.31], [-2.9, 5.75, 35.81], [-10.66, 2.18, 34.96], [-2.58, -1.39, 34.04], [-0.84, 0.53, 33.19], [-3.96, 4.61, 31.72], [-1.8, 6.9, 31.67], [-8.88, 1.69, 54.78], [-6.73, 3.98, 54.78], [-4.8, 3.65, 53.27], [-6.54, 1.73, 52.41], [-6.06, 4.75, 51.51], [-7.81, 2.83, 50.65], [-5.87, 2.51, 49.15], [-7.2, 0.96, 49.13], [-6.2, 4.66, 46.07], [-7.52, 3.1, 46.05], [-5.59, 2.78, 44.55], [-7.33, 0.86, 43.69], [-6.86, 3.88, 42.78], [-8.6, 1.95, 41.92], [-6.67, 1.64, 40.42], [-4.51, 3.92, 40.39], [-7.0, 3.79, 37.33], [-8.31, 2.22, 37.31], [-6.38, 1.91, 35.81], [-4.64, 3.82, 34.97], [-7.65, 3.0, 34.04], [-5.91, 4.92, 33.2], [-7.47, 0.75, 31.66], [-5.3, 3.07, 31.66], [-2.86, 3.33, 54.78], [-10.21, 0.14, 54.78], [-8.28, -0.19, 53.27], [-10.02, -2.11, 52.41], [-9.55, 0.91, 51.51], [-1.79, 4.47, 50.65], [-9.36, -1.33, 49.15], [-1.18, 2.6, 49.13], [-9.69, 0.82, 46.07], [-1.5, 4.74, 46.05], [-9.07, -1.06, 44.55], [-1.31, 2.5, 43.69], [-10.34, 0.04, 42.78], [-2.58, 3.6, 41.92], [-0.65, 3.28, 40.42], [-7.99, 0.08, 40.39], [-10.48, -0.05, 37.33], [-2.29, 3.87, 37.31], [-9.86, -1.93, 35.81], [-8.13, -0.01, 34.97], [-1.63, 4.65, 34.04], [-9.39, 1.09, 33.19], [-1.46, 2.4, 31.67], [-8.81, -0.79, 31.71], [-6.35, -0.51, 54.78], [-4.19, 1.78, 54.78], [-2.26, 1.46, 53.27], [-4.0, -0.46, 52.41], [-3.53, 2.55, 51.51], [-5.27, 0.63, 50.65], [-3.34, 0.32, 49.15], [-4.66, -1.24, 49.13], [-3.67, 2.47, 46.07], [-4.98, 0.9, 46.05], [-3.05, 0.59, 44.55], [-4.8, -1.34, 43.69], [-4.32, 1.68, 42.78], [-6.07, -0.24, 41.92], [-4.13, -0.56, 40.42], [-1.97, 1.73, 40.39], [-4.46, 1.59, 37.33], [-5.78, 0.03, 37.31], [-3.85, -0.29, 35.81], [-2.11, 1.63, 34.96], [-5.12, 0.81, 34.04], [-3.38, 2.72, 33.19], [-4.91, -1.44, 31.72], [-2.77, 0.84, 31.69]], "largest_force_eV_per_A": 0.014}, "run_times": ["structure search with the learned potential PET-MAD and D3 (240 atoms): 326 s on 16 vCPUs (AMD EPYC).", "r²SCAN+rVV10 potentials and edges of a bulk crystal in our DFT code, 2 runs (6 to 8 atoms): 4 to 7 s each on 16 vCPUs (AMD EPYC).", "HSE06 band edges of a bulk crystal in our DFT code, 2 runs (6 to 8 atoms): 6 to 10 s each on 16 vCPUs (AMD EPYC).", "r²SCAN+rVV10 relaxation of a slab in our DFT code, 3 runs (120 to 240 atoms): 48 to 562 s each on 16 vCPUs (Intel Xeon).", "r²SCAN+rVV10 single point of a slab in our DFT code, 3 runs (120 to 240 atoms): 75 to 589 s each on 16 vCPUs (Intel Xeon)."]}